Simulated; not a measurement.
{"material": "Pnnm Ti₂Se(010) on P2₁/c Ag₂SiS₃(10-1)", "family": "metals on semiconductors and insulators", "design": {"substrate": "Ag2SiS3", "film": "Ti2Se", "fit": 1}, "method": "One abrupt interface between two stoichiometric slabs in vacuum, at 0 K, with the film strained to the substrate. Indices are on the axes of each space group's standard setting. Each crystal was relaxed beforehand in r²SCAN+rVV10 in VASP. The learned potential PET-MAD ranked its faces and endings, and with D3 chose the arrangement, and but for magnetic metals and some other magnets set the film's thinning and inner displacements and each slab's far face, which DFT holds as they are. r²SCAN+rVV10 in our DFT code (PAW, 480 eV, dipole correction) relaxed up to 6 Å on each side of the interface, and the same atoms of each slab alone, for up to three pairs of endings. The values are those of the pair with the highest work of separation less the cost of its two cuts, which is the potential's less what the bare slabs gain in DFT. Band edges are those of the unstrained bulk crystals in HSE06, plus any spin–orbit shift from r²SCAN in VASP, lined up by the atoms' potentials in each slab's middle, and followed to the interface along any field there.", "check_against_measurements": {"summary": "The barriers were compared with published measurements on 249 pairs, whatever face was measured and with a pair's two barriers related by its measured gap, and were 0.45 eV off for electrons and 0.53 for holes (root mean square), with the largest misses on wide gaps. Their differences between two substrates under one metal beat predicting none, though for electrons only narrowly without the gaps of over 5 eV, but those between two metals on one substrate didn't: they were 0.44 eV off against 0.38, though 70% of those measured at 0.2 eV or more had the right sign. The works were compared with those of 62 pairs, mostly from liquid drops on ceramics or glass and then raised by 28% (the median by which the solid metals' calculated surface energies exceed their liquids' measured surface tensions), and were 0.76 J/m² too high on average, most of all on nitrides, SiC and diamond, and their differences were worse than predicting none (1.04 against 0.54 J/m²). The dipole is unchecked. Where two metals' barriers were calculated to differ by 0.65 eV or more, the measured difference was typically a third of that, so a ranking of metals is the calculation's, and may not hold in real contacts. The 25 electron barriers that were calculated at 0.6 eV or less, with 1.5 eV or more for holes, were 0.5 eV too low on average. About a fifth of the library was added after this comparison: most of its magnets, ordered alloys and semimetals, every crystal of over 24 atoms, and those with Pr, Nd or a noble gas. Eleven electron barriers with those metals, seven of them Cr's, were then 0.77 eV off, or 0.43 without Cr on BN, which was 2.2 eV too low. Three more were stopped unfinished.", "properties": {"electron barrier": {"bar": "missed, with an error in a change of substrate of 0.63 eV, against a bar of 0.40 and 1.31 for predicting no change", "least_change_taken_as_resolved": "0.65 eV"}, "hole barrier": {"bar": "missed, with an error in a change of substrate of 0.80 eV, against a bar of 0.40 and 1.71 for predicting no change", "least_change_taken_as_resolved": "0.8 eV"}}, "failed": {"a barrier's change between two metals on one substrate": "an error of 0.44 eV, against a bar of 0.40 and 0.38 for predicting no change", "work of separation": "an error in a change of 1.04 J/m², against a bar of 0.45 and 0.54 for predicting no change"}}, "known_limit": "Against measurements of liquid metals on crystals with a gap, this method's works of separation did worse than predicting no change. They are those of ideal, clean faces, and can be many times the measured ones, above all on diamond, SiC and nitrides.", "warnings": ["Only those faces of Ti₂Se that have small cells were tried, so it may have one of lower energy.", "Nothing tests how far the two crystals would react in time, or whether this interface could be grown. Other faces, endings or oxygen contents can give very different values."], "caution": "Some of these results are doubtful; see the notes after them.", "substrate": {"formula": "Ag2SiS3", "space_group": "P2_1/c", "lattice_lengths_A": [6.587, 6.612, 13.043], "face": "(10-1)", "cells_in_the_ending": 1, "outer_planes_before_relaxing": "Ag, S₂ at 0.7 Å, SiS at 1.4 Å, Ag₂ at 2.5 Å (the cut goes through a plane of S₃, and leaves it partly filled, with S₂)", "on_the_relaxed_bare_face": "each element's outermost atom lies at a depth of 0.0 Å for S, 0.1 Å for Ag and 0.8 Å for Si", "hse06_gap_eV": 2.51, "r2scan_rvv10_gap_without_spin_orbit_coupling_eV": 1.82, "spin_orbit_coupling_included": true, "bare_ionisation_energy_eV": 6.55, "bare_electron_affinity_eV": 4.04}, "film": {"formula": "Ti2Se", "space_group": "Pnnm", "lattice_lengths_A": [11.706, 14.487, 3.431], "face": "(010)", "cells_in_the_ending": 1, "outer_planes_before_relaxing": "TiSe, Ti at 0.5 Å, Ti at 0.8 Å, TiSe at 1.3 Å", "on_the_relaxed_bare_face": "each element's outermost atom lies at a depth of 0.0 Å for Se and 0.1 Å for Ti", "note": "The lattice lengths are the unstrained crystal's, and the bare levels the strained film's.", "bare_work_function_eV": 3.77}, "fit": "2 cells of Ti₂Se(010) on 1 of Ag₂SiS₃(10-1), with [001] along [010], in 76.3 Å² and 144 atoms; the film is strained by −1.4% and −3.6% in the plane and +2.3% along its normal", "values": {"electron_barrier_eV": 0.7, "hole_barrier_eV": 1.81, "work_of_separation_J_per_m2": 2.18, "shortest_distance_across_A": 2.31, "interface_dipole_eV": -0.96}, "standard_errors": {}, "definitions": {"electron_barrier_eV": "The substrate's conduction edge less the Fermi level.", "hole_barrier_eV": "The Fermi level less the substrate's valence edge.", "work_of_separation_J_per_m2": "The energy to part the interface into two relaxed slabs, with the film still strained.", "shortest_distance_across_A": "The shortest distance between an atom of the substrate and one of the film.", "interface_dipole_eV": "How far joining raises the film's levels against the substrate's, from where a common vacuum level puts them."}, "search": ["the learned potential PET-MAD, with D3's dispersion, relaxed 48 placings of 3 pairs of endings, and has a work of separation of 2.27 J/m² for this one", "Ag₂SiS₃ ends, before relaxing and in one cell of its face, in Ag, S₂ at 0.7 Å, SiS at 1.4 Å, Ag₂ at 2.5 Å (the cut goes through a plane of S₃, and leaves it partly filled, with S₂)", "Ti₂Se ends, before relaxing and in one cell of its face, in TiSe, Ti at 0.5 Å, Ti at 0.8 Å, TiSe at 1.3 Å"], "other_endings": ["in the same DFT with Ti₂Se ending in Se, Ti at 0.6 Å, Ti₂Se at 1.0 Å, Ti at 1.9 Å, which ranks 0.62 J/m² behind: electron barrier 1.17 eV, hole barrier 1.34 eV, dipole −1.22 eV and work of separation 1.58 J/m², with a bare work function of 3.99 eV for Ti₂Se and Ti–S nearest across (its joined cell's furthest atom, of Ag, moved 3.61 Å; less sure, for a rearranged joined cell and the start of a reaction or of mixing)", "in the same DFT with Ti₂Se ending in Se, Ti at 0.5 Å, Ti at 1.3 Å, Se at 2.1 Å, which ranks 0.71 J/m² behind: electron barrier 0.90 eV, hole barrier 1.61 eV, dipole −1.24 eV and work of separation 1.51 J/m², with a bare work function of 3.70 eV for Ti₂Se and Ti–S nearest across (its joined cell's furthest atom, of S, moved 1.37 Å; less sure, for a rearranged joined cell, the start of a reaction or of mixing and a slab that may have changed form)"], "bonding": "shortest distance across 2.31 Å (Ti–S, the film's atom first); contacts within 1.17 times their covalent radii and 0.7 Å of both atoms' shortest: Ti–S 10.5 per nm² at 2.31–2.67 Å, Ti–Si 2.6 per nm² at 2.53–2.66 Å, Ti–Ag 7.9 per nm² at 2.74–2.98 Å", "structure": {"cell_A": [[6.612, 0.0, 0.0], [0.0, 11.539, 0.0], [0.0, 0.0, 48.0]], "symbols": "Ag S S S Si Ag Ag Ag Si S S S S S S Si Ag Ag Ag Ag Si S S S S S S Si Ag Ag Ag Ag Si S S S S S S Si Ag Ag Ag Ag Si S S S S S S Si Ag Ag Ag Ag Si S S S S S S Si Ag Ag Ag Si S S S Ag Se Ti Se Ti Ti Ti Ti Ti Ti Se Ti Se Ti Se Ti Ti Se Ti Se Ti Se Ti Ti Ti Ti Ti Ti Se Ti Se Ti Se Ti Ti Se Ti Se Ti Se Ti Ti Ti Ti Ti Ti Se Ti Se Ti Se Ti Ti Se Ti Se Ti Se Ti Ti Ti Ti Ti Ti Se Ti Se Ti Se Ti Ti Se Ti", "substrate_atoms": 72, "positions_from_the_learned_potential_A": [[2.66, 9.86, 6.75], [4.88, 8.89, 6.68], [4.2, 0.82, 6.63], [0.83, 11.3, 7.32], [5.29, 10.81, 7.42], [3.35, 1.84, 8.7], [3.8, 8.37, 9.0], [0.91, 3.63, 9.77], [0.85, 11.02, 9.46], [5.34, 10.75, 9.66], [5.0, 3.42, 9.84], [5.48, 6.8, 10.02], [1.85, 9.32, 10.21], [1.56, 1.22, 10.44], [2.25, 5.5, 10.66], [4.41, 5.21, 10.78], [3.84, 0.48, 11.2], [0.19, 8.0, 11.79], [6.21, 2.49, 11.99], [2.57, 9.78, 12.63], [2.28, 5.27, 12.85], [4.44, 4.98, 12.97], [4.98, 9.27, 13.18], [4.6, 1.23, 13.4], [1.29, 3.56, 13.53], [1.68, 7.07, 13.75], [1.13, 11.35, 13.97], [5.59, 11.06, 14.09], [5.88, 6.56, 14.31], [3.08, 2.45, 15.07], [3.53, 8.25, 15.16], [0.73, 4.15, 15.92], [1.03, 11.18, 16.14], [5.48, 10.89, 16.26], [4.94, 3.64, 16.47], [5.32, 7.14, 16.69], [2.01, 9.47, 16.82], [1.63, 1.44, 17.04], [2.18, 5.72, 17.26], [4.33, 5.43, 17.38], [4.04, 0.93, 17.6], [0.22, 8.36, 18.36], [6.39, 2.62, 18.45], [2.57, 10.05, 19.21], [2.28, 5.55, 19.43], [4.44, 5.26, 19.55], [4.98, 9.55, 19.76], [4.6, 1.51, 19.98], [1.29, 3.84, 20.11], [1.68, 7.34, 20.33], [1.13, 0.09, 20.55], [5.59, 11.34, 20.67], [5.88, 6.84, 20.89], [3.06, 2.67, 21.51], [3.42, 8.72, 21.71], [0.85, 4.08, 22.63], [1.05, 11.44, 22.72], [5.51, 11.2, 22.88], [4.99, 3.92, 22.76], [5.12, 7.48, 23.33], [2.21, 9.95, 23.62], [1.66, 1.73, 23.55], [2.22, 5.74, 23.92], [4.41, 5.58, 23.84], [4.39, 1.69, 23.98], [0.92, 7.91, 23.45], [0.23, 2.17, 25.62], [2.43, 5.33, 26.07], [4.75, 5.2, 25.97], [3.49, 2.09, 26.29], [3.43, 7.79, 26.83], [0.24, 7.67, 26.27], [3.46, 7.69, 41.37], [3.46, 5.35, 40.44], [3.46, 2.75, 40.48], [5.11, 0.76, 40.27], [3.46, 9.98, 40.22], [5.11, 7.29, 39.41], [5.11, 3.91, 38.82], [3.46, 1.19, 38.1], [5.11, 10.44, 38.08], [3.46, 8.57, 37.89], [3.46, 5.95, 37.53], [3.46, 3.45, 36.92], [5.11, 7.84, 36.13], [5.11, 0.64, 36.14], [3.46, 10.3, 35.67], [5.11, 4.54, 35.31], [3.46, 6.4, 34.83], [3.46, 2.07, 34.83], [5.11, 9.23, 34.0], [5.11, 0.19, 33.43], [5.11, 2.77, 33.02], [3.46, 4.64, 32.91], [5.11, 6.94, 32.88], [3.45, 9.71, 32.07], [3.46, 1.45, 31.53], [5.14, 4.27, 30.74], [3.46, 6.57, 30.69], [5.11, 8.42, 30.5], [5.14, 11.01, 30.16], [5.11, 2.0, 29.65], [3.44, 9.16, 28.71], [3.48, 4.78, 28.84], [5.08, 6.69, 28.18], [3.47, 0.75, 28.22], [5.13, 10.59, 27.38], [5.14, 3.29, 27.48], [0.15, 7.69, 41.37], [0.15, 5.35, 40.44], [0.15, 2.75, 40.48], [1.8, 0.76, 40.27], [0.15, 9.98, 40.22], [1.81, 7.29, 39.41], [1.8, 3.91, 38.82], [0.15, 1.19, 38.1], [1.81, 10.44, 38.08], [0.15, 8.57, 37.89], [0.15, 5.95, 37.53], [0.15, 3.45, 36.92], [1.81, 7.84, 36.13], [1.8, 0.64, 36.14], [0.15, 10.3, 35.67], [1.81, 4.54, 35.31], [0.15, 6.4, 34.83], [0.15, 2.07, 34.83], [1.8, 9.23, 34.0], [1.8, 0.19, 33.43], [1.81, 2.77, 33.02], [0.15, 4.64, 32.91], [1.8, 6.94, 32.88], [0.15, 9.7, 32.07], [0.15, 1.46, 31.53], [1.79, 4.26, 30.73], [0.14, 6.56, 30.68], [1.8, 8.41, 30.5], [1.77, 11.01, 30.17], [1.81, 1.99, 29.64], [0.14, 9.14, 28.7], [0.15, 4.83, 28.75], [1.83, 6.69, 28.3], [0.14, 0.8, 28.18], [1.77, 10.61, 27.39], [1.83, 3.35, 27.52]], "relaxed_positions_A": [[2.66, 9.86, 6.75], [4.88, 8.89, 6.68], [4.2, 0.82, 6.63], [0.83, 11.3, 7.32], [5.29, 10.81, 7.42], [3.35, 1.84, 8.7], [3.8, 8.37, 9.0], [0.91, 3.63, 9.77], [0.85, 11.02, 9.46], [5.34, 10.75, 9.66], [5.0, 3.42, 9.84], [5.48, 6.8, 10.02], [1.85, 9.32, 10.21], [1.56, 1.22, 10.44], [2.25, 5.5, 10.66], [4.41, 5.21, 10.78], [3.84, 0.48, 11.2], [0.19, 8.0, 11.79], [6.21, 2.49, 11.99], [2.57, 9.78, 12.63], [2.28, 5.27, 12.85], [4.44, 4.98, 12.97], [4.98, 9.27, 13.18], [4.6, 1.23, 13.4], [1.29, 3.56, 13.53], [1.68, 7.07, 13.75], [1.13, 11.35, 13.97], [5.59, 11.06, 14.09], [5.88, 6.56, 14.31], [3.08, 2.45, 15.07], [3.53, 8.25, 15.16], [0.73, 4.15, 15.92], [1.03, 11.18, 16.14], [5.48, 10.89, 16.26], [4.94, 3.64, 16.47], [5.32, 7.14, 16.69], [2.01, 9.47, 16.82], [1.63, 1.44, 17.04], [2.18, 5.72, 17.26], [4.33, 5.43, 17.38], [4.04, 0.93, 17.6], [0.22, 8.36, 18.36], [6.39, 2.62, 18.45], [2.57, 10.05, 19.21], [2.28, 5.55, 19.43], [4.44, 5.26, 19.55], [4.98, 9.55, 19.76], [4.6, 1.51, 19.98], [1.29, 3.84, 20.11], [1.68, 7.34, 20.33], [1.13, 0.09, 20.55], [5.59, 11.34, 20.67], [5.88, 6.84, 20.89], [3.05, 2.66, 21.54], [3.43, 8.69, 21.74], [0.84, 4.14, 22.62], [1.07, 11.47, 22.73], [5.52, 11.2, 22.87], [4.99, 3.93, 22.75], [5.15, 7.48, 23.32], [2.24, 9.98, 23.61], [1.67, 1.76, 23.55], [2.25, 5.76, 23.9], [4.43, 5.59, 23.85], [4.42, 1.68, 24.01], [0.94, 7.94, 23.45], [0.23, 2.27, 25.6], [2.36, 5.32, 26.08], [4.72, 5.2, 25.98], [3.48, 2.12, 26.3], [3.45, 7.82, 26.84], [0.2, 7.69, 26.23], [3.44, 7.68, 41.45], [3.44, 5.34, 40.52], [3.44, 2.74, 40.56], [5.09, 0.75, 40.36], [3.44, 9.97, 40.3], [5.09, 7.28, 39.49], [5.09, 3.9, 38.9], [3.44, 1.18, 38.18], [5.09, 10.43, 38.16], [3.44, 8.56, 37.97], [3.44, 5.94, 37.62], [3.44, 3.44, 37.01], [5.09, 7.83, 36.21], [5.09, 0.63, 36.22], [3.44, 10.29, 35.75], [5.09, 4.53, 35.39], [3.44, 6.39, 34.91], [3.44, 2.06, 34.91], [5.09, 9.22, 34.09], [5.09, 0.18, 33.51], [5.09, 2.76, 33.1], [3.44, 4.63, 32.99], [5.09, 6.93, 32.96], [3.44, 9.7, 32.16], [3.44, 1.48, 31.58], [5.1, 4.28, 30.81], [3.44, 6.56, 30.72], [5.08, 8.44, 30.57], [5.12, 11.02, 30.23], [5.09, 2.0, 29.68], [3.4, 9.12, 28.75], [3.46, 4.78, 28.89], [5.06, 6.69, 28.17], [3.42, 0.77, 28.19], [5.12, 10.58, 27.46], [5.12, 3.29, 27.52], [0.13, 7.68, 41.45], [0.13, 5.34, 40.52], [0.13, 2.74, 40.56], [1.78, 0.75, 40.36], [0.13, 9.97, 40.3], [1.79, 7.28, 39.49], [1.79, 3.9, 38.9], [0.13, 1.18, 38.18], [1.79, 10.43, 38.16], [0.14, 8.56, 37.97], [0.13, 5.94, 37.62], [0.13, 3.44, 37.01], [1.79, 7.83, 36.21], [1.79, 0.63, 36.22], [0.13, 10.29, 35.75], [1.79, 4.53, 35.39], [0.13, 6.39, 34.91], [0.13, 2.06, 34.91], [1.79, 9.22, 34.09], [1.79, 0.18, 33.51], [1.79, 2.76, 33.1], [0.13, 4.63, 32.99], [1.79, 6.93, 32.96], [0.13, 9.68, 32.17], [0.14, 1.48, 31.57], [1.79, 4.28, 30.8], [0.12, 6.56, 30.71], [1.78, 8.42, 30.58], [1.75, 11.01, 30.24], [1.79, 1.99, 29.68], [0.13, 9.1, 28.77], [0.13, 4.82, 28.81], [1.81, 6.69, 28.28], [0.12, 0.81, 28.2], [1.75, 10.59, 27.47], [1.8, 3.36, 27.58]], "largest_force_eV_per_A": 0.04}, "notes_on_the_results": {"warnings": ["Ag₂SiS₃'s bare levels, and so the dipole, are those of its partly filled plane, and may be far from a real surface's. So may the line-up, where the crystals hardly bond.", "The joined cell has rearranged, moving an atom of S in Ag₂SiS₃ by 3.0 Å, and another search could end elsewhere.", "The crystals have begun to react or mix, and the values include that. These atoms have lost at least half of their shortest bonds to their own crystal, and are bonded to the other: 1 Si of Ag₂SiS₃ (from S to Ti), 2 S of Ag₂SiS₃ (from Si to Ti) and 1 Ag of Ag₂SiS₃ (from S to Ti)."]}, "run_times": ["structure search with the learned potential PET-MAD and D3 (144 atoms): 577 s on 16 vCPUs (AMD EPYC).", "r²SCAN+rVV10 potentials and edges of a bulk crystal in our DFT code (24 atoms): 13 s on 16 vCPUs (AMD EPYC).", "HSE06 band edges of a bulk crystal in our DFT code (24 atoms): 30 s on 60 vCPUs (AMD EPYC).", "r²SCAN+rVV10 relaxation of a slab in our DFT code, 7 runs (72 to 144 atoms): 97 to 1,976 s each on 16 vCPUs (AMD EPYC, Intel Xeon).", "r²SCAN+rVV10 single point of a slab in our DFT code, 3 runs (144 atoms): 404 to 509 s each on 60 vCPUs (Intel Xeon).", "r²SCAN+rVV10 single point of a slab in our DFT code, 4 runs (72 atoms): 82 to 131 s each on 16 vCPUs (AMD EPYC, Intel Xeon)."]}